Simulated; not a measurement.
{"material": "I4/mmm K₂MgH₄(001) on C2/c SrGa₄O₇(110)", "family": "junctions of semiconductors and insulators", "design": {"substrate": "SrGa4O7", "film": "K2MgH4", "fit": 1}, "method": "One abrupt interface between two stoichiometric slabs in vacuum, at 0 K, with the film strained to the substrate. Indices are on the axes of each space group's standard setting. Each crystal was relaxed beforehand in r²SCAN+rVV10 in VASP. The learned potential PET-MAD ranked its faces and endings, and with D3 chose the arrangement, and but for magnetic metals and some other magnets set the film's thinning and inner displacements and each slab's far face, which DFT holds as they are. r²SCAN+rVV10 in our DFT code (PAW, 480 eV, dipole correction) relaxed up to 6 Å on each side of the interface, and the same atoms of each slab alone, for up to three pairs of endings. The values are those of the pair with the highest work of separation less the cost of its two cuts, which is the potential's less what the bare slabs gain in DFT. Band edges are those of the unstrained bulk crystals in HSE06, plus any spin–orbit shift from r²SCAN in VASP, lined up by the atoms' potentials in each slab's middle, and followed to the interface along any field there.", "check_against_measurements": {"summary": "The valence offsets were compared with published measurements on 103 pairs, whatever face was measured, and the conduction offsets on 40, many of them derived from measured gaps. They were 0.91 and 0.93 eV off (root mean square). Half of the valence offsets were within 0.38 eV, but 19 missed by over 1 eV, and the worst by 3.9 eV. Sorted afterwards, those with a face that is said to be made neutral by a partly filled plane, or with a warning of a field, did no better than predicting no change, and those with a gap of over 6 eV were about 1.2 eV off. The work and the dipole are unchecked. About a fifth of the library was added after this comparison: most of its magnets, ordered alloys and semimetals, every crystal of over 24 atoms, and those with Pr, Nd or a noble gas.", "properties": {"valence offset": {"bar": "missed, with a mean error in a change of 0.92 eV, against a bar of 0.35 and 1.76 for predicting no change", "least_change_taken_as_resolved": "0.95 eV"}, "conduction offset": {"bar": "missed, with a mean error in a change of 0.70 eV, against a bar of 0.35 and 1.42 for predicting no change", "least_change_taken_as_resolved": "0.95 eV"}}}, "known_limit": "Our DFT code often warns that a k-mesh, which is shifted off Γ, lacks the crystal's symmetry. For 107 bulk crystals with that warning, the HSE06 gaps were within 0.1 eV of VASP's. Its effect on the slabs is untested.", "warnings": ["Nothing tests how far the two crystals would react in time, or whether this interface could be grown. Other faces, endings or oxygen contents can give very different values."], "caution": "Some of these results are doubtful; see the notes after them.", "substrate": {"formula": "SrGa4O7", "space_group": "C2/c", "lattice_lengths_A": [13.459, 9.214, 5.705], "face": "(110)", "cells_in_the_ending": 1, "outer_planes_before_relaxing": "GaO, O₂ at 0.6 Å, Sr at 0.9 Å, GaO at 1.4 Å", "on_the_relaxed_bare_face": "each element's outermost atom lies at a depth of 0.0 Å for O, 0.6 Å for Ga and 0.8 Å for Sr", "hse06_gap_eV": 4.37, "r2scan_rvv10_gap_without_spin_orbit_coupling_eV": 3.16, "spin_orbit_coupling_included": true, "bare_ionisation_energy_eV": 7.29, "bare_electron_affinity_eV": 2.91}, "film": {"formula": "K2MgH4", "space_group": "I4/mmm", "lattice_lengths_A": [3.986, 3.986, 13.451], "face": "(001)", "cells_in_the_ending": 1, "outer_planes_before_relaxing": "KH, MgH₂ at 2.0 Å", "on_the_relaxed_bare_face": "each element's outermost atom lies at a depth of 0.0 Å for H, 0.0 Å for K and 2.0 Å for Mg", "note": "The lattice lengths are the unstrained crystal's, and the bare levels the strained film's.", "hse06_gap_eV": 4.6, "r2scan_rvv10_gap_without_spin_orbit_coupling_eV": 4.06, "spin_orbit_coupling_included": false, "bare_ionisation_energy_eV": 4.09, "bare_electron_affinity_eV": -0.51}, "fit": "6 cells of K₂MgH₄(001) on 2 of SrGa₄O₇(110), with [210] along [1-12], in 90.7 Å² and 270 atoms; the film is strained by −0.2% and −4.6% in the plane and +1.3% along its normal", "values": {"valence_offset_eV": 1.23, "conduction_offset_eV": 1.46, "work_of_separation_J_per_m2": 1.09, "shortest_distance_across_A": 1.6, "interface_dipole_eV": -1.97, "alignment": "staggered (type II), with the lower conduction edge in SrGa₄O₇ and the higher valence edge in K₂MgH₄"}, "standard_errors": {}, "definitions": {"valence_offset_eV": "The film's valence edge less the substrate's.", "conduction_offset_eV": "The film's conduction edge less the substrate's.", "work_of_separation_J_per_m2": "The energy to part the interface into two relaxed slabs, with the film still strained.", "shortest_distance_across_A": "The shortest distance between an atom of the substrate and one of the film.", "interface_dipole_eV": "How far joining raises the film's levels against the substrate's, from where a common vacuum level puts them."}, "search": ["the learned potential PET-MAD, with D3's dispersion, relaxed 32 placings, and has a work of separation of 1.10 J/m² for this one", "SrGa₄O₇ ends, before relaxing and in one cell of its face, in GaO, O₂ at 0.6 Å, Sr at 0.9 Å, GaO at 1.4 Å", "K₂MgH₄ ends, before relaxing and in one cell of its face, in KH, MgH₂ at 2.0 Å"], "other_endings": [], "bonding": "shortest distance across 1.60 Å (H–Ga, the film's atom first); contacts within 1.17 times their covalent radii and 0.7 Å of both atoms' shortest: H–Ga 2.2 per nm² at 1.60–1.61 Å, K–O 6.6 per nm² at 2.48–2.81 Å", "structure": {"cell_A": [[3.883, 7.949, 0.0], [-7.528, 7.949, 0.0], [0.0, 0.0, 56.0]], "symbols": "O Ga O O Sr O Ga Ga O O Ga O O Ga O O Ga Ga O Sr O O Ga O O Ga O O Sr O Ga Ga O O Ga O O Ga O O Ga Ga O Sr O O Ga O O Ga O O Sr O Ga Ga O O Ga O O Ga O O Ga Ga O Sr O O Ga O O Ga O O Sr O Ga Ga O O Ga O O Ga O O Ga Ga O Sr O O Ga O O Ga O O Sr O Ga Ga O O Ga O O Ga O O Ga Ga O Sr O O Ga O O Ga O O Sr O Ga Ga O O Ga O O Ga O O Ga Ga O Sr O O Ga O H K Mg H H K H H K Mg H H K H H K Mg H H K H H K Mg H H K H H K Mg H H K H H K Mg H H K H H K Mg H H K H H K Mg H H K H H K Mg H H K H H K Mg H H K H H K Mg H H K H H K Mg H H K H H K Mg H H K H H K Mg H H K H H K Mg H H K H H K Mg H H K H H K Mg H H K H H K Mg H H K H", "substrate_atoms": 144, "positions_from_the_learned_potential_A": [[-4.33, 14.47, 7.4], [-1.04, 5.74, 7.95], [-5.0, 10.17, 7.95], [0.25, 6.93, 8.19], [-6.96, 9.01, 8.24], [-0.95, 4.14, 8.75], [1.95, 6.58, 8.76], [-4.51, 11.27, 9.21], [1.89, 4.86, 9.55], [2.74, 7.88, 9.76], [0.28, 4.12, 10.21], [0.6, 2.35, 10.39], [-4.06, 10.7, 10.91], [-3.65, 8.93, 11.06], [-0.41, 5.15, 11.51], [-5.3, 8.17, 11.58], [-6.49, 9.54, 11.99], [0.3, 6.52, 12.45], [-2.46, 8.85, 12.52], [-4.04, 12.17, 12.97], [1.96, 6.19, 13.15], [-5.85, 10.52, 13.35], [3.16, 7.47, 13.78], [-0.89, 6.7, 13.86], [-0.69, 3.74, 14.89], [0.97, 2.97, 14.98], [2.44, 7.87, 15.4], [-5.37, 12.19, 15.61], [0.63, 6.22, 15.79], [-6.66, 9.54, 16.24], [-3.71, 11.86, 16.3], [-2.62, 8.83, 16.78], [-3.8, 10.22, 17.2], [-1.17, 5.32, 17.21], [-5.47, 9.47, 17.69], [0.63, 7.7, 17.86], [-2.22, 8.08, 18.4], [-3.64, 14.26, 18.57], [-6.12, 10.46, 19.05], [2.22, 5.56, 19.07], [1.03, 6.95, 19.48], [-5.4, 11.86, 19.96], [-0.63, 6.24, 20.03], [-2.22, 9.56, 20.48], [-3.74, 11.53, 20.66], [1.68, 7.91, 20.86], [-0.73, 4.86, 21.29], [0.93, 4.09, 21.37], [-6.4, 9.08, 22.4], [-4.74, 8.31, 22.49], [-3.26, 13.21, 22.91], [-3.55, 9.58, 23.11], [-5.07, 11.56, 23.29], [0.91, 6.88, 23.68], [-0.07, 1.3, 23.81], [-0.76, 6.23, 24.24], [-3.76, 15.56, 24.74], [0.64, 2.69, 24.74], [2.08, 6.83, 25.16], [-5.02, 13.04, 25.44], [-0.34, 5.48, 25.83], [-0.02, 3.71, 26.08], [1.35, 7.89, 26.41], [-3.53, 10.9, 26.67], [-4.64, 12.39, 27.12], [-3.71, 9.29, 27.59], [1.17, 3.68, 27.54], [-0.68, 7.12, 27.66], [-0.25, 0.99, 28.1], [-3.94, 13.28, 28.51], [0.91, 2.27, 28.71], [-5.08, 9.21, 28.81], [-2.51, 6.52, 7.4], [-2.86, 13.69, 7.95], [0.71, 10.17, 7.95], [-5.45, 6.93, 8.19], [-1.26, 9.01, 8.24], [-2.77, 12.09, 8.75], [-3.76, 6.58, 8.76], [-2.69, 3.32, 9.21], [-3.82, 4.86, 9.55], [-2.97, 7.88, 9.76], [-1.55, 12.07, 10.21], [-1.22, 10.3, 10.39], [-2.23, 2.75, 10.91], [2.06, 8.93, 11.06], [-2.23, 13.1, 11.51], [0.41, 8.17, 11.58], [-0.79, 9.54, 11.99], [-5.4, 6.52, 12.45], [-0.63, 0.9, 12.52], [-2.22, 4.22, 12.97], [-3.74, 6.19, 13.15], [-0.14, 10.52, 13.35], [-2.55, 7.47, 13.78], [-2.71, 14.65, 13.86], [-2.52, 11.69, 14.89], [-0.86, 10.92, 14.98], [-3.26, 7.87, 15.4], [-3.55, 4.24, 15.61], [-5.07, 6.22, 15.79], [-0.95, 9.54, 16.24], [-1.89, 3.91, 16.3], [-0.79, 0.88, 16.78], [-1.98, 2.27, 17.2], [-3.0, 13.27, 17.21], [0.24, 9.47, 17.69], [-5.07, 7.7, 17.86], [3.49, 8.08, 18.4], [-1.82, 6.31, 18.57], [-0.41, 10.46, 19.05], [-3.49, 5.56, 19.07], [-4.67, 6.95, 19.48], [-3.58, 3.91, 19.96], [-2.46, 14.19, 20.03], [-0.4, 1.61, 20.48], [-1.92, 3.58, 20.66], [-4.03, 7.91, 20.86], [-2.55, 12.81, 21.29], [-0.89, 12.04, 21.37], [-0.69, 9.08, 22.4], [0.97, 8.31, 22.49], [-1.44, 5.26, 22.91], [2.16, 9.58, 23.11], [-3.25, 3.61, 23.29], [-4.81, 6.95, 23.75], [-1.89, 9.26, 23.81], [-2.58, 14.16, 24.25], [-1.92, 7.63, 24.74], [-1.2, 10.65, 24.74], [-3.61, 6.88, 25.2], [-3.22, 5.12, 25.37], [-2.19, 13.39, 25.84], [-1.87, 11.61, 26.1], [-4.22, 7.84, 26.59], [-1.7, 3.01, 26.6], [-2.84, 4.48, 27.05], [2.0, 9.28, 27.37], [-0.66, 11.64, 27.53], [-6.33, 7.05, 27.66], [-2.06, 9.07, 28.37], [-2.2, 5.46, 28.36], [-0.73, 10.28, 28.79], [0.74, 9.23, 28.7], [-3.98, 10.69, 48.6], [1.67, 4.73, 48.59], [-3.98, 10.69, 46.61], [-5.88, 10.7, 46.59], [-3.95, 12.68, 46.6], [1.67, 4.73, 44.64], [-3.98, 10.69, 44.59], [1.67, 4.73, 41.86], [-3.97, 10.7, 41.83], [1.67, 4.73, 39.84], [-3.95, 12.68, 39.84], [-5.88, 10.7, 39.84], [-3.97, 10.7, 37.85], [1.67, 4.73, 37.82], [-3.97, 10.72, 35.11], [1.67, 4.78, 35.01], [-3.97, 10.74, 33.09], [-5.94, 10.68, 33.17], [-3.95, 12.71, 33.15], [1.97, 4.93, 30.6], [-0.19, 6.72, 30.96], [-3.94, 14.66, 48.6], [1.71, 8.7, 48.59], [-3.94, 14.67, 46.61], [1.69, 6.73, 46.59], [-0.27, 0.76, 46.6], [1.71, 8.71, 44.64], [-3.94, 14.67, 44.59], [1.71, 8.71, 41.86], [-3.94, 14.67, 41.83], [1.71, 8.71, 39.84], [-0.27, 0.76, 39.84], [1.69, 6.72, 39.84], [-3.93, 14.67, 37.85], [1.71, 8.71, 37.82], [-3.98, 14.7, 35.13], [1.68, 8.62, 35.03], [-3.92, 14.67, 33.11], [1.69, 6.74, 33.07], [-0.29, 0.85, 33.12], [1.89, 8.57, 30.86], [-0.8, 10.82, 30.29], [-0.26, 2.74, 48.6], [-2.14, 4.73, 48.59], [-0.25, 2.74, 46.61], [-2.15, 2.75, 46.59], [-0.23, 4.73, 46.6], [-2.14, 4.73, 44.64], [-0.25, 2.74, 44.59], [-2.13, 4.73, 41.86], [-0.25, 2.75, 41.83], [-2.13, 4.73, 39.84], [-0.23, 4.74, 39.84], [-2.15, 2.75, 39.84], [-0.25, 2.75, 37.85], [-2.13, 4.73, 37.82], [-0.38, 2.79, 35.15], [-2.12, 4.82, 35.04], [-0.28, 2.78, 33.26], [-2.15, 2.74, 32.74], [-0.26, 4.68, 32.99], [-2.23, 4.85, 30.76], [-4.21, 6.62, 31.2], [-0.22, 6.72, 48.6], [-2.1, 8.7, 48.59], [-0.21, 6.72, 46.61], [-2.12, 6.73, 46.59], [-0.19, 8.71, 46.6], [-2.1, 8.71, 44.64], [-0.21, 6.72, 44.59], [-2.09, 8.71, 41.86], [-0.21, 6.72, 41.83], [-2.09, 8.71, 39.84], [-0.19, 8.71, 39.84], [-2.11, 6.72, 39.84], [-0.21, 6.72, 37.85], [-2.09, 8.71, 37.82], [-0.22, 6.72, 35.02], [-2.1, 8.67, 34.99], [-0.2, 6.71, 32.9], [-2.12, 6.71, 33.04], [-0.17, 8.76, 32.96], [-2.42, 8.57, 30.95], [-4.01, 10.73, 31.25], [-0.18, 10.69, 48.6], [-2.06, 12.68, 48.59], [-0.18, 10.69, 46.61], [-2.08, 10.7, 46.59], [-4.03, 4.73, 46.6], [-2.06, 12.68, 44.64], [-0.17, 10.69, 44.59], [-2.05, 12.68, 41.86], [-0.17, 10.7, 41.83], [-2.05, 12.68, 39.84], [-4.03, 4.74, 39.84], [-2.07, 10.7, 39.84], [-0.17, 10.7, 37.85], [-2.05, 12.68, 37.82], [-0.07, 10.66, 35.11], [-2.07, 12.69, 35.05], [-0.16, 10.69, 33.2], [-2.03, 10.69, 33.12], [-4.01, 4.65, 33.1], [-2.37, 12.74, 30.71], [-3.79, 14.8, 31.24], [-4.02, 6.72, 48.6], [-5.9, 8.7, 48.59], [-4.02, 6.72, 46.61], [-5.92, 6.73, 46.59], [-3.99, 8.71, 46.6], [-5.9, 8.71, 44.64], [-4.02, 6.72, 44.59], [-5.9, 8.71, 41.86], [-4.01, 6.72, 41.83], [-5.9, 8.71, 39.84], [-3.99, 8.71, 39.84], [-5.92, 6.72, 39.84], [-4.01, 6.72, 37.85], [-5.9, 8.71, 37.82], [-3.98, 6.67, 35.12], [-5.87, 8.69, 35.08], [-4.05, 6.65, 33.08], [-5.92, 6.76, 33.32], [-3.99, 8.69, 33.18], [-5.78, 8.69, 31.29], [0.39, 2.8, 30.13]], "relaxed_positions_A": [[-4.33, 14.47, 7.4], [-1.04, 5.74, 7.95], [-5.0, 10.17, 7.95], [0.25, 6.93, 8.19], [-6.96, 9.01, 8.24], [-0.95, 4.14, 8.75], [1.95, 6.58, 8.76], [-4.51, 11.27, 9.21], [1.89, 4.86, 9.55], [2.74, 7.88, 9.76], [0.28, 4.12, 10.21], [0.6, 2.35, 10.39], [-4.06, 10.7, 10.91], [-3.65, 8.93, 11.06], [-0.41, 5.15, 11.51], [-5.3, 8.17, 11.58], [-6.49, 9.54, 11.99], [0.3, 6.52, 12.45], [-2.46, 8.85, 12.52], [-4.04, 12.17, 12.97], [1.96, 6.19, 13.15], [-5.85, 10.52, 13.35], [3.16, 7.47, 13.78], [-0.89, 6.7, 13.86], [-0.69, 3.74, 14.89], [0.97, 2.97, 14.98], [2.44, 7.87, 15.4], [-5.37, 12.19, 15.61], [0.63, 6.22, 15.79], [-6.66, 9.54, 16.24], [-3.71, 11.86, 16.3], [-2.62, 8.83, 16.78], [-3.8, 10.22, 17.2], [-1.17, 5.32, 17.21], [-5.47, 9.47, 17.69], [0.63, 7.7, 17.86], [-2.22, 8.08, 18.4], [-3.64, 14.26, 18.57], [-6.12, 10.46, 19.05], [2.22, 5.56, 19.07], [1.03, 6.95, 19.48], [-5.4, 11.86, 19.96], [-0.63, 6.24, 20.03], [-2.22, 9.56, 20.48], [-3.74, 11.53, 20.66], [1.68, 7.91, 20.86], [-0.73, 4.86, 21.29], [0.93, 4.09, 21.37], [-6.4, 9.08, 22.4], [-4.74, 8.31, 22.49], [-3.26, 13.21, 22.91], [-3.55, 9.58, 23.11], [-5.07, 11.56, 23.29], [0.91, 6.88, 23.67], [-0.06, 1.3, 23.81], [-0.77, 6.23, 24.24], [-3.76, 15.55, 24.73], [0.64, 2.69, 24.74], [2.07, 6.82, 25.14], [-5.02, 13.03, 25.41], [-0.32, 5.49, 25.83], [-0.02, 3.71, 26.07], [1.35, 7.88, 26.4], [-3.52, 10.91, 26.67], [-4.64, 12.39, 27.1], [-3.7, 9.28, 27.58], [1.17, 3.69, 27.53], [-0.65, 7.11, 27.69], [-0.25, 1.0, 28.09], [-3.97, 13.3, 28.47], [0.91, 2.28, 28.7], [-5.08, 9.22, 28.8], [-2.51, 6.52, 7.4], [-2.86, 13.69, 7.95], [0.71, 10.17, 7.95], [-5.45, 6.93, 8.19], [-1.26, 9.01, 8.24], [-2.77, 12.09, 8.75], [-3.76, 6.58, 8.76], [-2.69, 3.32, 9.21], [-3.82, 4.86, 9.55], [-2.97, 7.88, 9.76], [-1.55, 12.07, 10.21], [-1.22, 10.3, 10.39], [-2.23, 2.75, 10.91], [2.06, 8.93, 11.06], [-2.23, 13.1, 11.51], [0.41, 8.17, 11.58], [-0.79, 9.54, 11.99], [-5.4, 6.52, 12.45], [-0.63, 0.9, 12.52], [-2.22, 4.22, 12.97], [-3.74, 6.19, 13.15], [-0.14, 10.52, 13.35], [-2.55, 7.47, 13.78], [-2.71, 14.65, 13.86], [-2.52, 11.69, 14.89], [-0.86, 10.92, 14.98], [-3.26, 7.87, 15.4], [-3.55, 4.24, 15.61], [-5.07, 6.22, 15.79], [-0.95, 9.54, 16.24], [-1.89, 3.91, 16.3], [-0.79, 0.88, 16.78], [-1.98, 2.27, 17.2], [-3.0, 13.27, 17.21], [0.24, 9.47, 17.69], [-5.07, 7.7, 17.86], [3.49, 8.08, 18.4], [-1.82, 6.31, 18.57], [-0.41, 10.46, 19.05], [-3.49, 5.56, 19.07], [-4.67, 6.95, 19.48], [-3.58, 3.91, 19.96], [-2.46, 14.19, 20.03], [-0.4, 1.61, 20.48], [-1.92, 3.58, 20.66], [-4.03, 7.91, 20.86], [-2.55, 12.81, 21.29], [-0.89, 12.04, 21.37], [-0.69, 9.08, 22.4], [0.97, 8.31, 22.49], [-1.44, 5.26, 22.91], [2.16, 9.58, 23.11], [-3.25, 3.61, 23.29], [-4.81, 6.94, 23.75], [-1.89, 9.26, 23.81], [-2.58, 14.16, 24.26], [-1.92, 7.63, 24.74], [-1.2, 10.65, 24.74], [-3.61, 6.87, 25.19], [-3.21, 5.11, 25.35], [-2.18, 13.4, 25.85], [-1.87, 11.62, 26.1], [-4.22, 7.85, 26.57], [-1.7, 3.01, 26.58], [-2.84, 4.47, 27.03], [2.0, 9.28, 27.35], [-0.65, 11.64, 27.52], [-6.32, 7.06, 27.67], [-2.05, 9.07, 28.36], [-2.19, 5.45, 28.35], [-0.73, 10.28, 28.78], [0.75, 9.24, 28.69], [-3.98, 10.7, 48.67], [1.66, 4.73, 48.66], [-3.98, 10.7, 46.68], [-5.88, 10.71, 46.66], [-3.96, 12.69, 46.66], [1.66, 4.74, 44.71], [-3.98, 10.7, 44.66], [1.67, 4.74, 41.93], [-3.98, 10.7, 41.89], [1.67, 4.74, 39.91], [-3.96, 12.69, 39.91], [-5.88, 10.7, 39.91], [-3.98, 10.7, 37.92], [1.67, 4.74, 37.88], [-3.97, 10.72, 35.13], [1.67, 4.78, 35.03], [-3.97, 10.75, 33.09], [-5.94, 10.68, 33.16], [-3.95, 12.72, 33.15], [1.95, 4.96, 30.56], [-0.19, 6.74, 30.93], [-3.95, 14.67, 48.67], [1.7, 8.71, 48.66], [-3.94, 14.67, 46.68], [1.68, 6.73, 46.66], [-0.27, 0.76, 46.66], [1.7, 8.71, 44.71], [-3.94, 14.67, 44.66], [1.71, 8.71, 41.93], [-3.94, 14.68, 41.89], [1.71, 8.71, 39.91], [-0.27, 0.77, 39.91], [1.69, 6.73, 39.91], [-3.94, 14.68, 37.92], [1.71, 8.71, 37.88], [-3.98, 14.7, 35.15], [1.68, 8.63, 35.07], [-3.92, 14.68, 33.11], [1.69, 6.75, 33.06], [-0.3, 0.86, 33.12], [1.88, 8.61, 30.87], [-0.79, 10.81, 30.29], [-0.26, 2.75, 48.67], [-2.14, 4.73, 48.66], [-0.26, 2.75, 46.68], [-2.16, 2.76, 46.66], [-0.23, 4.74, 46.66], [-2.14, 4.74, 44.71], [-0.26, 2.75, 44.66], [-2.14, 4.74, 41.93], [-0.25, 2.75, 41.89], [-2.14, 4.74, 39.91], [-0.23, 4.74, 39.91], [-2.16, 2.75, 39.91], [-0.25, 2.75, 37.92], [-2.14, 4.74, 37.88], [-0.37, 2.8, 35.18], [-2.12, 4.83, 35.07], [-0.28, 2.79, 33.28], [-2.15, 2.75, 32.72], [-0.26, 4.69, 32.98], [-2.22, 4.84, 30.76], [-4.19, 6.62, 31.19], [-0.22, 6.72, 48.67], [-2.1, 8.71, 48.66], [-0.22, 6.72, 46.68], [-2.12, 6.73, 46.66], [-0.19, 8.71, 46.66], [-2.1, 8.71, 44.71], [-0.22, 6.72, 44.66], [-2.1, 8.71, 41.93], [-0.21, 6.73, 41.89], [-2.1, 8.71, 39.91], [-0.19, 8.72, 39.91], [-2.12, 6.73, 39.91], [-0.21, 6.73, 37.92], [-2.1, 8.71, 37.88], [-0.22, 6.73, 35.02], [-2.1, 8.68, 35.01], [-0.21, 6.71, 32.91], [-2.12, 6.7, 33.04], [-0.17, 8.77, 32.95], [-2.41, 8.58, 30.94], [-4.0, 10.75, 31.23], [-0.18, 10.7, 48.67], [-2.06, 12.68, 48.66], [-0.18, 10.7, 46.68], [-2.08, 10.71, 46.66], [-4.04, 4.74, 46.66], [-2.06, 12.69, 44.71], [-0.18, 10.7, 44.66], [-2.06, 12.69, 41.93], [-0.17, 10.7, 41.89], [-2.06, 12.69, 39.91], [-4.04, 4.74, 39.91], [-2.08, 10.7, 39.91], [-0.17, 10.7, 37.92], [-2.06, 12.69, 37.88], [-0.07, 10.66, 35.14], [-2.07, 12.7, 35.08], [-0.17, 10.69, 33.22], [-2.03, 10.7, 33.1], [-4.01, 4.65, 33.09], [-2.35, 12.77, 30.7], [-3.8, 14.81, 31.23], [-4.02, 6.72, 48.67], [-5.9, 8.71, 48.66], [-4.02, 6.72, 46.68], [-5.92, 6.73, 46.66], [-4.0, 8.71, 46.66], [-5.9, 8.71, 44.71], [-4.02, 6.72, 44.66], [-5.9, 8.71, 41.93], [-4.02, 6.73, 41.89], [-5.9, 8.71, 39.91], [-4.0, 8.72, 39.91], [-5.92, 6.73, 39.91], [-4.02, 6.73, 37.92], [-5.9, 8.71, 37.88], [-3.98, 6.68, 35.14], [-5.87, 8.7, 35.1], [-4.05, 6.65, 33.09], [-5.92, 6.76, 33.3], [-3.99, 8.7, 33.17], [-5.77, 8.69, 31.27], [0.39, 2.8, 30.13]], "largest_force_eV_per_A": 0.065}, "notes_on_the_results": {"warnings": ["The crystals have begun to react or mix, and the values include that. These atoms have lost at least half of their shortest bonds to their own crystal, and are bonded to the other: 2 H of K₂MgH₄ (from Mg to Ga)."]}, "run_times": ["structure search with the learned potential PET-MAD and D3 (270 atoms): 1,034 s on 16 vCPUs (AMD EPYC).", "r²SCAN+rVV10 potentials and edges of a bulk crystal in our DFT code, 2 runs (7 to 24 atoms): 5 to 7 s each on 16 vCPUs (AMD EPYC).", "HSE06 band edges of a bulk crystal in our DFT code (24 atoms): 18 s on 60 vCPUs (AMD EPYC).", "HSE06 band edges of a bulk crystal in our DFT code (7 atoms): 7 s on 16 vCPUs (AMD EPYC).", "r²SCAN+rVV10 relaxation of a slab in our DFT code, 3 runs (126 to 270 atoms): 76 to 758 s each on 16 vCPUs (AMD EPYC, Intel Xeon).", "r²SCAN+rVV10 single point of a slab in our DFT code, 3 runs (126 to 270 atoms): 75 to 362 s each on 16 vCPUs (Intel Xeon)."]}